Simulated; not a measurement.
{"formula": "Li3InH6", "space_group": "P2_1/c", "property": "effective masses", "method": {"name": "r²SCAN without spin–orbit coupling or phonons, as the bare bands' conductivity masses, averaged over each edge's carriers at 300 K", "program": "The DFT code and BoltzTraP2 26.3.1", "known_error": "In our tests against HSE06 with spin–orbit coupling, r²SCAN's mean masses were 8% off for the electrons of 12 semiconductors and 13% off for the holes of nine, which were mostly too light."}, "notes": ["A carrier's mass is the harmonic mean over directions.", "The distance to the next band is the least at one k-point, among the states within 0.1 eV of the edge.", "Coordinates of k are in the reciprocal axes of the conventional cell.", "The remaining notes are on the crystal's structure and ground state.", "The gap in r²SCAN is typically 20 to 30% too narrow, by our tests."], "structure": {"cell": {"a": 4.973, "b": 5.133, "c": 9.063, "beta": 124.4}, "sites": [["Li", "2a", 0, 0, 0], ["Li", "4e", 0.2216, 0.0527, 0.7139], ["In", "2d", 0.5, 0, 0.5], ["H", "4e", 0.1265, 0.0934, 0.2641], ["H", "4e", 0.2053, 0.6773, 0.0384], ["H", "4e", 0.4253, 0.1932, 0.1033]], "relaxed_in": "r²SCAN", "starting_structure": "a guess, made by putting other elements into a known structure and scaling its cell"}, "values": {"electron_mass_mₑ": 0.64, "electron_masses_by_direction_mₑ": {"at 7° from c": 0.26, "along b": 2.2, "at 7° from the normal to the bc plane": 2.5}, "electron_density_of_states_mass_mₑ": 1.3, "effective_density_of_conduction_states_at_300_K_per_cm3": 3.7e+19, "conduction_bottom_at": "zone-boundary point k = (0.5, 0, −1)", "distance_to_the_next_conduction_band_eV": 0.21, "hole_mass_mₑ": 2.1, "hole_masses_by_direction_mₑ": {"at 14° from c": 1.4, "along b": 2.7, "at 14° from the normal to the bc plane": 3.0}, "hole_density_of_states_mass_mₑ": 4.5, "effective_density_of_valence_states_at_300_K_per_cm3": 2.4e+20, "valence_top_at": "near k = (0.13, 0.1, 0.05)", "distance_to_the_next_valence_band_eV": 0.37}, "ground_state": {"method": "r²SCAN", "program": "dft", "energy_above_hull_meV_per_atom": 125, "magnetic_order": "none"}, "run_times": {"this_property": ["r²SCAN single point with band energies, 5 runs (20 atoms, 60 k-points): from 7 s (bands at 88 k-points) to 14 s (bands at 320 k-points) on 16 vCPUs (Intel Xeon), summing to 45 s.", "r²SCAN single point with band energies (20 atoms, 60 k-points, bands at 1 k-point): 7 s on 4 vCPUs (Intel Xeon).", "BoltzTraP2, band interpolation and Boltzmann transport (20 atoms, 4 bands, 585 irreducible k-points): 5 s on 4 vCPUs (AMD EPYC).", "Together these used 13 vCPU-minutes."]}}